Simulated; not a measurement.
{"series": "Ordered monolayers: R = dodecyl; bare TiN(100); 4.48 molecules per nm²", "what_changes": "the head", "about": "These values are gathered from the members' own records, and the series may have further members that aren't given here. A pair of members is compared in the methods that have both. The methods disagree on it if two put it in opposite orders, each by more than any stated margin, and it's otherwise too close to tell if one is within that margin. Signs are counted likewise. A percentage is null where the mean size is within the margin. Agreement between methods doesn't show that they're right.", "quantities": [{"quantity": "the energy of the equation, per molecule, in eV", "methods_and_checks": ["Plane-wave PAW DFT in VASP 6.6.1, at 0 K with no vibrations. rev-vdW-DF2 relaxed the structures, and r²SCAN+rVV10, optB88-vdW and BEEF-vdW are single points on those. These calculations missed our marks against measured monolayers, as their changes of work function are off by 69 to 87%, mostly too negative, and their energies are unchecked. A second, harder search of 55 random layers found a packing over 0.1 eV lower for 3 of them, by up to 0.3 eV (16%). It moved their changes of work function, which depend strongly on the packing, by about 0.14 eV (12%) on average, and by up to 1.6 eV."], "members": [{"member": "R–COOH → RCOO* + ½ H₂", "rev-vdW-DF2": -3.25, "r²SCAN+rVV10": -3.5, "optB88-vdW": -3.83, "BEEF-vdW": -2.93}, {"member": "R–C≡CH → RCC* + ½ H₂", "rev-vdW-DF2": -1.26, "r²SCAN+rVV10": -1.45, "optB88-vdW": -1.78, "BEEF-vdW": -1.09}, {"member": "R–NH₂ → RNH₂*", "rev-vdW-DF2": -1.76, "r²SCAN+rVV10": -1.87, "optB88-vdW": -2.21, "BEEF-vdW": -1.32}, {"member": "R–OH → RO* + ½ H₂", "rev-vdW-DF2": -2.23, "r²SCAN+rVV10": -2.42, "optB88-vdW": -2.77, "BEEF-vdW": -1.95}, {"member": "R–PO(OH)₂ → RPO₃* + H₂", "rev-vdW-DF2": -3.44, "r²SCAN+rVV10": -3.83, "optB88-vdW": -4.14, "BEEF-vdW": -2.87}, {"member": "R–PO(OH)₂ → RPO₃H* + ½ H₂", "rev-vdW-DF2": -4.01, "r²SCAN+rVV10": -4.38, "optB88-vdW": -4.63, "BEEF-vdW": -3.36}, {"member": "R–SH → RS* + ½ H₂", "rev-vdW-DF2": -2.14, "r²SCAN+rVV10": -2.32, "optB88-vdW": -2.63, "BEEF-vdW": -1.61}, {"member": "R–SO₃H → RSO₃* + ½ H₂", "rev-vdW-DF2": -3.55, "r²SCAN+rVV10": -3.92, "optB88-vdW": -4.19, "BEEF-vdW": -3.02}], "agreement": {"margin": 0.1, "all methods": {"on_each_member's_sign": {"agree": 8, "disagree": 0}, "on_each_pair's_order": {"agree": 24, "disagree": 0, "too_close_to_tell": 4}}, "r²SCAN+rVV10 against rev-vdW-DF2": {"on_each_member's_sign": {"agree": 8, "disagree": 0}, "on_each_pair's_order": {"agree": 26, "disagree": 0, "too_close_to_tell": 2}, "mean_difference": -0.256, "mean_absolute_difference_as_percent_of_the_mean_size": 9.5, "mean_absolute_difference_in_changes_between_members_as_percent_of_their_mean_size": 10.6}, "optB88-vdW against rev-vdW-DF2": {"on_each_member's_sign": {"agree": 8, "disagree": 0}, "on_each_pair's_order": {"agree": 26, "disagree": 0, "too_close_to_tell": 2}, "mean_difference": -0.568, "mean_absolute_difference_as_percent_of_the_mean_size": 21.0, "mean_absolute_difference_in_changes_between_members_as_percent_of_their_mean_size": 8.6}, "BEEF-vdW against rev-vdW-DF2": {"on_each_member's_sign": {"agree": 8, "disagree": 0}, "on_each_pair's_order": {"agree": 25, "disagree": 0, "too_close_to_tell": 3}, "mean_difference": 0.436, "mean_absolute_difference_as_percent_of_the_mean_size": 16.1, "mean_absolute_difference_in_changes_between_members_as_percent_of_their_mean_size": 16.7}}}, {"quantity": "the change of work function, in eV"}]}